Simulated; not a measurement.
{"property": "how strain changes a point defect's energies", "host": "wurtzite AlN", "formula": "AlN", "defect": "Mg on a site of Al paired with Zn on a site of Al", "symbol": "Mg_Al–Zn_Al", "method": "Plane-wave PAW DFT, in a supercell of 300 sites with one k-point at Γ, Gaussian smearing of 0.01 eV and no symmetry, at 0 K and without vibrations, dispersion or spin–orbit coupling. Each charge starts from its own lowest site, structure and spin, which a search of many sites, rebonded shapes and random moves had found in r²SCAN and HSE06, without strain and with an older build. HSE06 relaxed the atoms to 0.005 eV/Å without strain, and to 0.01 at each strain of the series. DD-r²SCAN and r²SCAN each moved the atoms again, without strain. Each method has its own lattice and elastic constants, and its cutoff's middle is 510 eV in HSE06, 570 eV in DD-r²SCAN and 570 eV in r²SCAN. DD-r²SCAN is a dielectric-dependent global hybrid on r²SCAN, whose 23.6% of exact exchange is the inverse of r²SCAN's optical permittivity. G₀W₀ gives only the slope of the host's gap, on r²SCAN's orbitals and lattice and among 6×6×2 k-points, and warned that its gap or screening isn't converged. Each relaxed cell was searched for lower electronic states, with an open shell's net spin held. A strained one starts from the unstrained structure and magnetic order, so another form may come lower under strain. Dipoles come from the stress less the perfect supercell's, averaged over the defect's own symmetry. Charged formation energies have Kumagai and Oba's correction, with r²SCAN's static permittivity and its slope in the strain. Their dipoles take the band edge's own slope, in place of the program's estimated offset.", "known_error": "Against measurements, and as a share of their mean size, HSE06 missed the volumes of 12 dopants in Si, Ge, GaAs and diamond by 20% on average, the pressure shifts of 16 levels in Si, Ge, GaAs and InP by 19%, and the traceless dipoles of 6 defects in Si and diamond by 26%, with every clear sign right. Most of those levels' shifts are largely the band's own. No other host was checked, and so no oxide or nitride.", "definitions": "Strain and stress are positive in tension. The conventional cell's a lies along x and its b in the plane of x and y, and tensors are listed as xx, yy, zz, yz, xz and xy. The elastic dipole is minus the formation energy's slope in the strain, with the atoms' chemical potentials fixed. The relaxation volume is that energy's slope in the pressure, where 1 Å³ is 6.24 meV/GPa. It's the crystal's change of volume at a fixed number of sites. An atom's listed neighbours are only its nearest, and may leave out bonds that are over about a tenth longer. A charged defect's values depend on where its electrons go, and have the Fermi level tied to the valence band's top unless they name the conduction band. Where a strain splits either edge, dipoles and slopes take its mean, while the series takes the highest valence state and the lowest conduction one. Under biaxial strain the crystal is a film on the named plane with a free face, and under uniaxial stress a bar along the named direction with free sides, both by linear elasticity. Planes or directions that are alike in HSE06 are listed apart where another method tells them apart. They may be alike only by chance. Otherwise that method's state has less symmetry, or a slight distortion was averaged away in HSE06, and then which of them is singled out is arbitrary. Slopes are for the printed orientation under each equivalent plane or direction. The series takes at each sign the one that lowers the energy most, as if the defect could turn. Each charge is oriented and turned by itself, so the difference of two charges' printed slopes needn't be a level's. The values hold only for the printed form and its copies under the host's symmetry. Any form on an unlike site or along an unlike bond (basal instead of along c, or the reverse) wasn't strained, though it can lie close in energy and have slopes of the other sign.", "notes": ["At the charge +1: Another spin lay close in the search, so the spin is uncertain.", "By the search it can also take the charge -2, at which it wasn't strained."], "host_crystal": {"space_group": "P6_3mc", "a_b_c_Å": {"HSE06": [3.105, 3.105, 4.968], "DD-r²SCAN": [3.094, 3.094, 4.951], "r²SCAN": [3.107, 3.107, 4.979]}, "volume_per_atom_Å3": {"HSE06": 10.37, "DD-r²SCAN": 10.26, "r²SCAN": 10.41}, "bulk_modulus_GPa": {"HSE06": 212, "DD-r²SCAN": 220, "r²SCAN": 210}, "elastic_constants_in_HSE06_GPa": {"C11": 406, "C12": 140, "C13": 110, "C33": 381, "C44": 123, "C66": 133}, "band_gap_eV": {"HSE06": 5.62, "DD-r²SCAN": 6.79, "r²SCAN": 4.91}, "gap_under_pressure_meV_per_GPa": {"HSE06": 43.7, "DD-r²SCAN": 43.8, "r²SCAN": 42.1, "G₀W₀": 47.5}, "dipole_to_add_per_unit_charge_for_the_conduction_band_in_HSE06_eV": [12.2, 12.2, 4.4, 0.0, 0.0, 0.0]}, "states": [{"charge": 1, "net_spin_μB": 3, "structure_in_HSE06": {"point_group_within_0.04_Å": "m", "in_words": "One Zn has 4 N at 1.92 to 2.05 Å, and lies on a site of Al, which in the perfect crystal has 4 neighbours at a mean 1.89 Å. One Mg has 3 N at 1.98 to 2.04 Å and 1 N at 2.25 Å, and lies 0.16 Å from a site of Al, which in the perfect crystal has 4 neighbours at a mean 1.89 Å. The largest moments, in μB, are 0.57 on N, 0.48 on N, 0.40 on N and 0.40 on N.", "nearest_atoms_Å": ["Mg 0.74 0.43 1.18", "Zn -0.74 -0.43 -1.18", "N 0.85 0.49 -1.73", "N 2.40 -0.55 0.73", "N 0.73 2.35 0.73", "N -0.99 -0.57 0.80", "N -0.84 -2.39 -1.76", "N -2.49 0.46 -1.76", "N 0.73 0.42 3.42"]}, "Bader_charges_and_volumes_in_HSE06": "Zn +1.12 e and 10.1 Å³; Mg +1.68 e and 5.1 Å³; the perfect host's Al +2.48 e and 3.7 Å³; the perfect host's N -2.48 e and 17.0 Å³", "elastic_dipole_eV": {"HSE06": [13.3, 11.0, 13.8, -0.4, -0.8, 1.9], "DD-r²SCAN": [13.2, 13.7, 14.0, -1.0, -0.2, 2.6], "r²SCAN": [10.6, 9.6, 12.3, -0.4, -0.7, 0.9]}, "relaxation_volume_Å3": {"HSE06": 9.7, "DD-r²SCAN": 9.9, "r²SCAN": 8.4}, "relaxation_volume_with_the_Fermi_level_at_the_conduction_band_Å3": {"HSE06": 16.7, "DD-r²SCAN": 16.9, "r²SCAN": 15.1}, "slopes_of_the_formation_energy": {"meV_per_%_of_biaxial_strain": {"(0 0 1)": {"HSE06": -164, "DD-r²SCAN": -189, "r²SCAN": -135}}, "meV_per_%_of_strain_under_uniaxial_stress": {"[1 0 0]": {"HSE06": -73, "DD-r²SCAN": -64, "r²SCAN": -54}, "[1 1 0]": {"HSE06": -73, "DD-r²SCAN": -98, "r²SCAN": -54}, "[0 1 0]": {"HSE06": -29, "DD-r²SCAN": -40, "r²SCAN": -35}}}}, {"charge": 0, "net_spin_μB": 2, "structure_in_HSE06": {"point_group_within_0.04_Å": "m", "in_words": "One Zn has 4 N at 1.93 to 2.13 Å, and lies on a site of Al, which in the perfect crystal has 4 neighbours at a mean 1.89 Å. One Mg has 4 N at 2.00 to 2.06 Å, and lies on a site of Al, which in the perfect crystal has 4 neighbours at a mean 1.89 Å. The largest moments, in μB, are 0.57 on N, 0.51 on N, 0.15 on Zn and 0.12 on N.", "nearest_atoms_Å": ["Mg 0.84 0.49 1.26", "Zn -0.84 -0.49 -1.26", "N -0.74 -2.34 -1.80", "N -2.40 0.53 -1.80", "N 2.46 -0.52 0.67", "N 0.78 2.39 0.67", "N -0.89 -0.52 0.79", "N 0.77 0.45 3.30", "N 0.94 0.54 -1.82"]}, "Bader_charges_and_volumes_in_HSE06": "Zn +1.13 e and 10.2 Å³; Mg +1.68 e and 4.9 Å³", "elastic_dipole_eV": {"HSE06": [12.4, 15.2, 9.1, -0.7, -1.1, -2.4], "DD-r²SCAN": [13.0, 15.8, 9.8, -0.7, -1.3, -2.4], "r²SCAN": [11.3, 13.9, 6.7, -0.4, -0.7, -2.2]}, "relaxation_volume_Å3": {"HSE06": 9.1, "DD-r²SCAN": 9.2, "r²SCAN": 7.9}, "slopes_of_the_formation_energy": {"meV_per_%_of_biaxial_strain": {"(0 0 1)": {"HSE06": -223, "DD-r²SCAN": -232, "r²SCAN": -215}}, "meV_per_%_of_strain_under_uniaxial_stress": {"[1 0 0], [1 1 0]": {"HSE06": -62, "DD-r²SCAN": -65, "r²SCAN": -60}, "[0 1 0]": {"HSE06": -114, "DD-r²SCAN": -118, "r²SCAN": -110}}}}, {"charge": -1, "net_spin_μB": 1, "structure_in_HSE06": {"point_group_within_0.04_Å": "m", "in_words": "One Zn has 4 N at 1.97 to 2.11 Å, and lies on a site of Al, which in the perfect crystal has 4 neighbours at a mean 1.89 Å. One Mg has 4 N at 2.00 to 2.06 Å, and lies on a site of Al, which in the perfect crystal has 4 neighbours at a mean 1.89 Å. The largest moments, in μB, are 0.56 on N.", "nearest_atoms_Å": ["Mg 0.78 0.45 1.25", "Zn -0.78 -0.45 -1.25", "N 0.86 0.50 -1.77", "N -0.81 -2.37 -1.76", "N -2.46 0.48 -1.76", "N 2.42 -0.55 0.69", "N 0.74 2.37 0.69", "N -0.96 -0.55 0.85", "N 0.72 0.42 3.31"]}, "Bader_charges_and_volumes_in_HSE06": "Zn +1.12 e and 10.0 Å³; Mg +1.69 e and 4.9 Å³", "elastic_dipole_eV": {"HSE06": [17.5, 17.8, 1.7, -1.0, -1.7, -0.2], "DD-r²SCAN": [18.0, 18.3, 1.9, -1.0, -1.7, -0.2], "r²SCAN": [16.4, 16.8, 0.8, -1.1, -1.9, -0.4]}, "relaxation_volume_Å3": {"HSE06": 8.8, "DD-r²SCAN": 8.7, "r²SCAN": 8.1}, "relaxation_volume_with_the_Fermi_level_at_the_conduction_band_Å3": {"HSE06": 1.8, "DD-r²SCAN": 1.7, "r²SCAN": 1.4}, "slopes_of_the_formation_energy": {"meV_per_%_of_biaxial_strain": {"(0 0 1)": {"HSE06": -343, "DD-r²SCAN": -352, "r²SCAN": -327}}, "meV_per_%_of_strain_under_uniaxial_stress": {"[1 0 0], [1 1 0]": {"HSE06": -120, "DD-r²SCAN": -124, "r²SCAN": -114}, "[0 1 0]": {"HSE06": -125, "DD-r²SCAN": -129, "r²SCAN": -123}}}}], "levels": [{"transition": "(+1/0)", "notes": ["In r²SCAN it lies outside the gap."], "above_the_valence_band_eV": {"HSE06": 0.17, "DD-r²SCAN": 0.6, "r²SCAN": -0.07}, "growth_of_its_distance_from_the_valence_band_meV_per_GPa": {"HSE06": -4, "DD-r²SCAN": -4, "r²SCAN": -3}, "growth_of_its_distance_from_the_conduction_band_meV_per_GPa": {"HSE06": 47, "DD-r²SCAN": 48, "r²SCAN": 45}}, {"transition": "(0/-1)", "above_the_valence_band_eV": {"HSE06": 0.6, "DD-r²SCAN": 1.06, "r²SCAN": 0.35}, "growth_of_its_distance_from_the_valence_band_meV_per_GPa": {"HSE06": -2, "DD-r²SCAN": -3, "r²SCAN": 1}, "growth_of_its_distance_from_the_conduction_band_meV_per_GPa": {"HSE06": 45, "DD-r²SCAN": 47, "r²SCAN": 41}}], "agreement_of_the_methods": "Each of the defect's volumes and slopes has 3 methods. Of the 18 that aren't close to zero, they agree on every sign, and their range is a median 12% of the largest size. They agree on the order of the charges' volumes.", "series_in_HSE06": {"hydrostatic_pressure": {"volume_change_%": [-1.5, 0.0, 1.5], "pressure_GPa": [3.27, 0.0, -3.08], "band_gap_eV": [5.761, 5.623, 5.485], "charge_+1": {"change_in_formation_energy_meV": [191, 0, -192], "the_same_at_the_conduction_band_meV": [329, 0, -329], "mean_distance_from_Zn_to_its_4_nearest_N_Å": [1.988, 2.001, 2.014], "mean_distance_from_Mg_to_its_3_nearest_N_Å": [1.987, 1.997, 2.007]}, "charge_0": {"change_in_formation_energy_meV": [180, 0, -181], "mean_distance_from_Zn_to_its_4_nearest_N_Å": [1.998, 2.013, 2.028], "mean_distance_from_Mg_to_its_4_nearest_N_Å": [2.011, 2.024, 2.036]}, "charge_-1": {"change_in_formation_energy_meV": [174, 0, -175], "mean_distance_from_Zn_to_its_4_nearest_N_Å": [2.0, 2.013, 2.027], "mean_distance_from_Mg_to_its_4_nearest_N_Å": [2.016, 2.028, 2.04]}, "(+1/0)_above_the_valence_band_eV": [0.155, 0.166, 0.177], "(0/-1)_above_the_valence_band_eV": [0.593, 0.599, 0.605]}, "biaxial_strain_on_(0 0 1)": {"strain_%": [-2.0, -1.0, 0.0, 1.0, 2.0], "stress_GPa": [-10.51, -5.05, 0.0, 4.65, 8.92], "volume_change_per_unit_strain": 1.42, "band_gap_eV": [6.014, 5.84, 5.623, 5.405, 5.189], "rise_of_the_valence_top_beyond_its_mean_slope_meV": [28, -2, 0, -4, -15], "charge_+1": {"change_in_formation_energy_meV": [281, 144, 0, -179, -382], "the_same_at_the_conduction_band_meV": [672, 361, 0, -396, -816], "mean_distance_from_Zn_to_its_4_nearest_N_Å": [1.973, 1.986, 2.001, 2.016, 2.032], "mean_distance_from_Mg_to_its_3_nearest_N_Å": [1.974, 1.986, 1.997, 2.01, 2.025]}, "charge_0": {"change_in_formation_energy_meV": [407, 214, 0, -231, -476], "mean_distance_from_Zn_to_its_4_nearest_N_Å": [1.984, 1.997, 2.013, 2.029, 2.047], "mean_distance_from_Mg_to_its_4_nearest_N_Å": [1.997, 2.01, 2.024, 2.038, 2.054]}, "charge_-1": {"change_in_formation_energy_meV": [633, 340, 0, -342, -682], "mean_distance_from_Zn_to_its_4_nearest_N_Å": [1.983, 1.999, 2.013, 2.027, 2.041], "mean_distance_from_Mg_to_its_4_nearest_N_Å": [2.003, 2.015, 2.028, 2.042, 2.056]}, "(+1/0)_above_the_valence_band_eV": [0.293, 0.236, 0.166, 0.114, 0.072], "(0/-1)_above_the_valence_band_eV": [0.824, 0.725, 0.599, 0.488, 0.393]}, "uniaxial_stress_along_[1 0 0]_unless_another_is_named": {"strain_%": [-1.0, 0.0, 1.0], "stress_GPa": [-3.53, 0.0, 3.35], "volume_change_per_unit_strain": 0.51, "band_gap_eV": [5.698, 5.623, 5.544], "charge_+1": {"direction": ["[0 1 0]", null, "[1 0 0]"], "change_in_formation_energy_meV": [22, 0, -85], "the_same_at_the_conduction_band_meV": [98, 0, -164], "mean_distance_from_Zn_to_its_4_nearest_N_Å": [1.995, 2.001, 2.01], "mean_distance_from_Mg_to_its_3_nearest_N_Å": [1.992, 1.997, 2.0]}, "charge_0": {"direction": ["[1 0 0]", null, "[0 1 0]"], "change_in_formation_energy_meV": [52, 0, -116], "mean_distance_from_Zn_to_its_4_nearest_N_Å": [2.006, 2.013, 2.018], "mean_distance_from_Mg_to_its_4_nearest_N_Å": [2.019, 2.024, 2.029]}, "charge_-1": {"direction": ["[1 0 0]", null, "[0 1 0]"], "change_in_formation_energy_meV": [117, 0, -127], "mean_distance_from_Zn_to_its_4_nearest_N_Å": [2.008, 2.013, 2.018], "mean_distance_from_Mg_to_its_4_nearest_N_Å": [2.023, 2.028, 2.033]}, "(+1/0)_above_the_valence_band_eV": [0.195, 0.166, 0.135], "(0/-1)_above_the_valence_band_eV": [0.664, 0.599, 0.588]}}, "run_times": ["HSE06 relaxation and search for lower states of the perfect supercell, in the DFT code (300 atoms): 30 s on one H100.", "HSE06 relaxation and search for lower states, in the DFT code, 3 runs (300 atoms): 38 to 56 s each on one H100.", "HSE06 relaxations and searches for lower states under strain of the perfect supercell, in the DFT code, 4 runs (300 atoms): 50 to 97 s each on one H200.", "HSE06 relaxations and searches for lower states under strain, in the DFT code, 3 runs (300 atoms): 247 to 266 s each on one H100.", "DD-r²SCAN relaxation and search for lower states of the perfect supercell, in the DFT code (300 atoms): 43 s on one H200.", "DD-r²SCAN relaxation and search for lower states, in the DFT code, 3 runs (300 atoms): 53 to 109 s each on one H100.", "r²SCAN relaxation and search for lower states of the perfect supercell, in the DFT code (300 atoms): 66 s on 16 vCPUs (AMD EPYC).", "r²SCAN relaxation and search for lower states, in the DFT code, 3 runs (300 atoms): 206 to 437 s each on 16 vCPUs (AMD EPYC 9755, Intel Xeon 6975P-C)."]}